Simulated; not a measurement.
{"material": "C222₁ Y₃TaO₇(010) on Pna2₁ ZnGeN₂(010)", "family": "junctions of semiconductors and insulators", "design": {"substrate": "ZnGeN2", "film": "Y3TaO7", "fit": 1}, "method": "One abrupt interface between two stoichiometric slabs in vacuum, at 0 K, with the film strained to the substrate. Indices are on the axes of each space group's standard setting. Each crystal was relaxed beforehand in r²SCAN+rVV10 in VASP. The learned potential PET-MAD ranked its faces and endings, and with D3 chose the arrangement, and but for magnetic metals and some other magnets set the film's thinning and inner displacements and each slab's far face, which DFT holds as they are. r²SCAN+rVV10 in our DFT code (PAW, 480 eV, dipole correction) relaxed up to 6 Å on each side of the interface, and the same atoms of each slab alone, for up to three pairs of endings. The values are those of the pair with the highest work of separation less the cost of its two cuts, which is the potential's less what the bare slabs gain in DFT. Band edges are those of the unstrained bulk crystals in HSE06, plus any spin–orbit shift from r²SCAN in VASP, lined up by the atoms' potentials in each slab's middle, and followed to the interface along any field there.", "check_against_measurements": {"summary": "The valence offsets were compared with published measurements on 103 pairs, whatever face was measured, and the conduction offsets on 40, many of them derived from measured gaps. They were 0.91 and 0.93 eV off (root mean square). Half of the valence offsets were within 0.38 eV, but 19 missed by over 1 eV, and the worst by 3.9 eV. Sorted afterwards, those with a face that is said to be made neutral by a partly filled plane, or with a warning of a field, did no better than predicting no change, and those with a gap of over 6 eV were about 1.2 eV off. The work and the dipole are unchecked. About a fifth of the library was added after this comparison: most of its magnets, ordered alloys and semimetals, every crystal of over 24 atoms, and those with Pr, Nd or a noble gas.", "properties": {"valence offset": {"bar": "missed, with a mean error in a change of 0.92 eV, against a bar of 0.35 and 1.76 for predicting no change", "least_change_taken_as_resolved": "0.95 eV"}, "conduction offset": {"bar": "missed, with a mean error in a change of 0.70 eV, against a bar of 0.35 and 1.42 for predicting no change", "least_change_taken_as_resolved": "0.95 eV"}}}, "warnings": ["Nothing tests how far the two crystals would react in time, or whether this interface could be grown. Other faces, endings or oxygen contents can give very different values."], "caution": "Some of these results are doubtful; see the notes after them.", "substrate": {"formula": "ZnGeN2", "space_group": "Pna2_1", "lattice_lengths_A": [5.439, 6.42, 5.182], "face": "(010)", "cells_in_the_ending": 1, "outer_planes_before_relaxing": "ZnGeN₂, ZnGeN₂ at 1.7 Å", "on_the_relaxed_bare_face": "each element's outermost atom lies at a depth of 0.0 Å for N, 0.3 Å for Zn and 0.4 Å for Ge", "hse06_gap_eV": 3.26, "r2scan_rvv10_gap_without_spin_orbit_coupling_eV": 2.27, "spin_orbit_coupling_included": true, "bare_ionisation_energy_eV": 6.96, "bare_electron_affinity_eV": 3.7}, "film": {"formula": "Y3TaO7", "space_group": "C222_1", "lattice_lengths_A": [7.451, 10.467, 7.424], "face": "(010)", "cells_in_the_ending": 1, "outer_planes_before_relaxing": "O, Y₂ at 1.3 Å, O₅ at 2.5 Å (the cut goes through a plane of O₆, and leaves it partly filled, with O)", "on_the_relaxed_bare_face": "each element's outermost atom lies at a depth of 0.0 Å for O, 1.3 Å for Y and 3.4 Å for Ta", "note": "The lattice lengths are the unstrained crystal's, and the bare levels the strained film's.", "hse06_gap_eV": 5.07, "r2scan_rvv10_gap_without_spin_orbit_coupling_eV": 4.06, "spin_orbit_coupling_included": true, "bare_ionisation_energy_eV": 7.1, "bare_electron_affinity_eV": 2.03}, "fit": "1 cell of Y₃TaO₇(010) on 2 of ZnGeN₂(010), with [100] along [101], in 56.4 Å² and 184 atoms; the film is strained by +3.4% and −1.5% in the plane and −0.5% along its normal", "values": {"valence_offset_eV": -0.7, "conduction_offset_eV": 1.1, "work_of_separation_J_per_m2": 1.43, "shortest_distance_across_A": 1.78, "interface_dipole_eV": -0.57, "alignment": "straddling (type I), with the lower conduction edge in ZnGeN₂ and the higher valence edge in ZnGeN₂"}, "standard_errors": {"work_of_separation_J_per_m2": 0.01, "valence_offset_eV": 0.01, "conduction_offset_eV": 0.01, "interface_dipole_eV": 0.03}, "definitions": {"valence_offset_eV": "The film's valence edge less the substrate's.", "conduction_offset_eV": "The film's conduction edge less the substrate's.", "work_of_separation_J_per_m2": "The energy to part the interface into two relaxed slabs, with the film still strained.", "shortest_distance_across_A": "The shortest distance between an atom of the substrate and one of the film.", "interface_dipole_eV": "How far joining raises the film's levels against the substrate's, from where a common vacuum level puts them.", "standard_errors": "Rough allowances for tied endings, a field in a slab, charge in r²SCAN's bands or a semimetal's gap on the k-mesh. They aren't statistical, and leave out the method's own error."}, "search": ["the learned potential PET-MAD, with D3's dispersion, relaxed 32 placings of 2 pairs of endings, and has a work of separation of 1.48 J/m² for this one", "ZnGeN₂ ends, before relaxing and in one cell of its face, in ZnGeN₂, ZnGeN₂ at 1.7 Å", "Y₃TaO₇ ends, before relaxing and in one cell of its face, in O, Y₂ at 1.3 Å, O₅ at 2.5 Å (the cut goes through a plane of O₆, and leaves it partly filled, with O)", "Y₃TaO₇ is chiral, and the search may have laid it in either hand"], "other_endings": ["in the same DFT with ZnGeN₂ ending in another arrangement of the same planes, which ranks 0.02 J/m² behind: valence offset −0.69 eV, conduction offset +1.12 eV, dipole −0.51 eV and work of separation 1.46 J/m², with a bare ionisation energy of 6.92 eV for ZnGeN₂ and O–Ge nearest across (its joined cell's furthest atom, of O, moved 0.93 Å)", "another pair of endings ties with the first, in this ranking or in the potential's alone, so its values could have come first"], "bonding": "shortest distance across 1.78 Å (O–Ge, the film's atom first); contacts within 1.17 times their covalent radii and 0.7 Å of both atoms' shortest: O–Ge 1.8 per nm² at 1.78 Å, Y–N 3.5 per nm² at 2.36–2.52 Å", "structure": {"cell_A": [[5.182, 5.439, 0.0], [-5.182, 5.439, 0.0], [0.0, 0.0, 56.0]], "symbols": "N Ge Zn N N Zn Ge N N Ge Zn N N Zn Ge N N Ge Zn N N Zn Ge N N Ge Zn N N Zn Ge N N Ge Zn N N Zn Ge N N Ge Zn N N Zn Ge N N Ge Zn N N Zn Ge N N Ge Zn N N Zn Ge N N Ge Zn N N Zn Ge N N Ge Zn N N Zn Ge N N Ge Zn N N Zn Ge N N Ge Zn N N Zn Ge N O Y Y O O O O O O Y Y Ta Ta O O O O O O O Y Y Y Y O O O O O O O Y Y Ta Ta O O O O O O O Y Y Y Y O O O O O O O Y Y Ta Ta O O O O O O O Y Y Y Y O O O O O O O Y Y Ta Ta O O O O O O Y Y O", "substrate_atoms": 96, "positions_from_the_learned_potential_A": [[-2.02, 7.71, 7.26], [-2.68, 6.15, 7.71], [-0.15, 2.15, 7.57], [-4.43, 5.84, 7.55], [3.33, 5.06, 8.92], [2.58, 3.21, 8.96], [0.01, 10.46, 9.02], [0.55, 3.25, 9.12], [-4.63, 5.97, 10.54], [-0.01, 7.75, 10.64], [-2.59, 5.9, 10.68], [-1.87, 7.81, 10.72], [0.73, 3.08, 12.14], [0.0, 4.99, 12.23], [2.59, 3.14, 12.24], [3.15, 4.91, 12.34], [-2.03, 7.63, 13.74], [-2.59, 5.86, 13.84], [0.0, 2.27, 13.85], [-4.45, 5.8, 13.94], [3.32, 5.08, 15.35], [2.6, 3.17, 15.44], [-0.0, 10.46, 15.45], [0.56, 3.25, 15.55], [-4.62, 5.97, 16.95], [-0.0, 7.74, 17.05], [-2.59, 5.89, 17.06], [-1.86, 7.8, 17.15], [0.73, 3.08, 18.56], [0.0, 4.99, 18.65], [2.59, 3.14, 18.66], [3.15, 4.91, 18.76], [-2.03, 7.63, 20.16], [-2.59, 5.86, 20.26], [0.0, 2.27, 20.26], [-4.45, 5.8, 20.34], [3.32, 5.09, 21.77], [2.59, 3.19, 21.84], [-0.01, 10.46, 21.84], [0.55, 3.25, 21.95], [-4.6, 5.98, 23.34], [-0.05, 7.72, 23.48], [-2.58, 5.95, 23.49], [-1.88, 7.8, 23.51], [0.76, 3.06, 24.98], [-0.07, 4.8, 25.0], [2.57, 3.24, 25.02], [3.12, 4.95, 25.18], [-2.02, 2.27, 7.26], [2.5, 6.15, 7.71], [-0.15, 7.59, 7.57], [0.75, 5.84, 7.55], [-1.85, 5.06, 8.92], [-2.6, 3.21, 8.96], [0.01, 5.02, 9.02], [0.55, 8.69, 9.12], [0.55, 5.97, 10.54], [-0.01, 2.31, 10.64], [2.59, 5.9, 10.68], [-1.87, 2.37, 10.72], [0.73, 8.52, 12.14], [0.0, 10.43, 12.23], [-2.59, 3.14, 12.24], [-2.03, 4.91, 12.34], [-2.03, 2.19, 13.74], [2.59, 5.86, 13.84], [0.0, 7.71, 13.85], [0.73, 5.8, 13.94], [-1.86, 5.08, 15.35], [-2.59, 3.17, 15.44], [-0.0, 5.02, 15.45], [0.56, 8.69, 15.55], [0.56, 5.97, 16.95], [-0.0, 2.3, 17.05], [2.6, 5.89, 17.06], [-1.86, 2.36, 17.15], [0.73, 8.52, 18.56], [0.0, 10.43, 18.65], [-2.59, 3.14, 18.66], [-2.03, 4.91, 18.76], [-2.03, 2.19, 20.16], [2.59, 5.86, 20.26], [-0.0, 7.71, 20.27], [0.73, 5.81, 20.36], [-1.86, 5.07, 21.78], [-2.59, 3.17, 21.81], [-0.0, 5.03, 21.87], [0.56, 8.69, 21.99], [0.53, 5.96, 23.42], [0.05, 2.32, 23.49], [2.56, 5.87, 23.55], [-1.84, 2.32, 23.56], [0.73, 8.56, 25.01], [-0.25, 10.39, 24.79], [-2.69, 3.37, 24.75], [-2.03, 4.94, 25.22], [-1.36, 1.62, 48.74], [2.64, 5.94, 47.46], [-0.18, 2.74, 47.46], [1.23, 4.34, 46.75], [1.27, 7.36, 46.39], [1.2, 1.32, 46.39], [4.11, 4.55, 46.49], [-1.64, 4.13, 46.49], [-1.36, 1.62, 45.84], [2.65, 3.27, 45.22], [-0.19, 5.41, 45.23], [0.02, 0.27, 45.29], [-2.73, 2.97, 45.29], [-3.95, 4.34, 44.58], [-1.47, 4.0, 43.93], [3.94, 4.7, 43.93], [0.57, 1.38, 43.79], [1.9, 7.31, 43.79], [-1.36, 7.06, 44.14], [1.23, 4.35, 43.87], [-2.78, 5.64, 42.83], [0.07, 8.49, 42.83], [-0.05, 3.08, 42.47], [2.52, 5.61, 42.47], [-3.95, 4.34, 41.48], [-1.36, 1.62, 41.37], [-1.23, 4.92, 41.36], [-1.48, 9.22, 41.35], [1.61, 1.74, 41.32], [0.85, 6.94, 41.32], [1.23, 4.35, 40.72], [0.09, 0.43, 40.03], [2.37, 8.26, 40.02], [2.54, 2.99, 40.03], [-0.07, 5.7, 40.03], [-1.36, 7.06, 39.36], [1.13, 6.7, 38.75], [1.34, 1.99, 38.75], [3.23, 4.18, 38.68], [-0.77, 4.51, 38.68], [-3.95, 4.34, 38.68], [-1.36, 1.62, 38.58], [-0.19, 8.37, 37.61], [-2.52, 5.76, 37.61], [2.57, 5.83, 37.24], [-0.11, 2.86, 37.24], [-1.35, 7.06, 36.27], [1.23, 4.34, 36.16], [1.36, 7.64, 36.15], [-4.07, 6.5, 36.15], [4.2, 4.46, 36.11], [-1.74, 4.22, 36.11], [-1.36, 1.63, 35.52], [2.68, 3.15, 34.82], [-0.22, 5.54, 34.82], [-0.06, 0.27, 34.83], [-2.66, 2.98, 34.83], [-3.95, 4.34, 34.15], [-1.46, 3.98, 33.54], [3.93, 4.71, 33.54], [0.64, 1.46, 33.47], [1.82, 7.23, 33.47], [-1.36, 7.06, 33.47], [1.23, 4.34, 33.37], [-2.73, 5.69, 32.34], [0.02, 8.46, 32.44], [0.02, 3.11, 32.0], [2.47, 5.56, 32.03], [-4.05, 4.39, 31.07], [-1.36, 1.63, 30.77], [-1.28, 4.82, 30.73], [-1.66, 9.05, 31.14], [1.6, 1.76, 30.95], [0.85, 6.97, 30.96], [1.24, 4.4, 30.27], [0.16, 0.38, 29.64], [2.29, 8.41, 29.83], [2.53, 3.04, 29.58], [0.04, 5.74, 29.47], [-1.33, 7.11, 29.01], [1.22, 6.98, 28.41], [1.3, 1.94, 28.45], [3.67, 4.28, 28.59], [-0.6, 4.85, 27.95], [-3.81, 4.42, 28.25], [-0.11, 8.44, 27.39], [-2.47, 5.91, 27.33], [-1.84, 7.69, 26.28]], "relaxed_positions_A": [[-2.02, 7.71, 7.26], [-2.68, 6.15, 7.71], [-0.15, 2.15, 7.57], [-4.43, 5.84, 7.55], [3.33, 5.06, 8.92], [2.58, 3.21, 8.96], [0.01, 10.46, 9.02], [0.55, 3.25, 9.12], [-4.63, 5.97, 10.54], [-0.01, 7.75, 10.64], [-2.59, 5.9, 10.68], [-1.87, 7.81, 10.72], [0.73, 3.08, 12.14], [0.0, 4.99, 12.23], [2.59, 3.14, 12.24], [3.15, 4.91, 12.34], [-2.03, 7.63, 13.74], [-2.59, 5.86, 13.84], [0.0, 2.27, 13.85], [-4.45, 5.8, 13.94], [3.32, 5.08, 15.35], [2.6, 3.17, 15.44], [-0.0, 10.46, 15.45], [0.56, 3.25, 15.55], [-4.62, 5.97, 16.95], [-0.0, 7.74, 17.05], [-2.59, 5.89, 17.06], [-1.86, 7.8, 17.15], [0.73, 3.08, 18.56], [0.0, 4.99, 18.65], [2.59, 3.14, 18.66], [3.15, 4.91, 18.76], [-2.03, 7.63, 20.16], [-2.59, 5.86, 20.26], [0.01, 2.27, 20.26], [-4.45, 5.8, 20.35], [3.32, 5.09, 21.77], [2.59, 3.19, 21.85], [-0.01, 10.46, 21.85], [0.55, 3.25, 21.95], [-4.59, 5.98, 23.34], [-0.05, 7.72, 23.49], [-2.57, 5.94, 23.5], [-1.88, 7.8, 23.52], [0.75, 3.06, 24.99], [-0.07, 4.81, 25.04], [2.58, 3.24, 25.03], [3.13, 4.95, 25.19], [-2.02, 2.27, 7.26], [2.5, 6.15, 7.71], [-0.15, 7.59, 7.57], [0.75, 5.84, 7.55], [-1.85, 5.06, 8.92], [-2.6, 3.21, 8.96], [0.01, 5.02, 9.02], [0.55, 8.69, 9.12], [0.55, 5.97, 10.54], [-0.01, 2.31, 10.64], [2.59, 5.9, 10.68], [-1.87, 2.37, 10.72], [0.73, 8.52, 12.14], [0.0, 10.43, 12.23], [-2.59, 3.14, 12.24], [-2.03, 4.91, 12.34], [-2.03, 2.19, 13.74], [2.59, 5.86, 13.84], [0.0, 7.71, 13.85], [0.73, 5.8, 13.94], [-1.86, 5.08, 15.35], [-2.59, 3.17, 15.44], [-0.0, 5.02, 15.45], [0.56, 8.69, 15.55], [0.56, 5.97, 16.95], [-0.0, 2.3, 17.05], [2.6, 5.89, 17.06], [-1.86, 2.36, 17.15], [0.73, 8.52, 18.56], [0.0, 10.43, 18.65], [-2.59, 3.14, 18.66], [-2.03, 4.91, 18.76], [-2.03, 2.19, 20.16], [2.59, 5.86, 20.26], [0.0, 7.71, 20.27], [0.73, 5.81, 20.37], [-1.87, 5.07, 21.78], [-2.59, 3.17, 21.82], [-0.0, 5.02, 21.88], [0.56, 8.69, 21.99], [0.53, 5.96, 23.42], [0.04, 2.32, 23.49], [2.56, 5.87, 23.56], [-1.84, 2.33, 23.55], [0.73, 8.57, 25.01], [-0.23, 10.41, 24.8], [-2.68, 3.36, 24.77], [-2.04, 4.94, 25.21], [-1.36, 1.62, 48.72], [2.65, 5.94, 47.44], [-0.18, 2.74, 47.45], [1.24, 4.34, 46.73], [1.27, 7.36, 46.37], [1.2, 1.32, 46.37], [4.11, 4.55, 46.47], [-1.64, 4.13, 46.48], [-1.35, 1.62, 45.82], [2.65, 3.27, 45.21], [-0.19, 5.41, 45.21], [0.02, 0.27, 45.28], [-2.73, 2.97, 45.28], [-3.94, 4.34, 44.56], [-1.47, 3.99, 43.92], [3.95, 4.7, 43.91], [0.57, 1.38, 43.78], [1.91, 7.31, 43.77], [-1.35, 7.06, 44.13], [1.24, 4.34, 43.86], [-2.78, 5.64, 42.82], [0.07, 8.48, 42.81], [-0.05, 3.08, 42.46], [2.52, 5.6, 42.46], [-3.94, 4.34, 41.46], [-1.36, 1.62, 41.35], [-1.23, 4.91, 41.34], [-1.48, 9.21, 41.34], [1.61, 1.74, 41.3], [0.86, 6.94, 41.3], [1.24, 4.34, 40.71], [0.1, 0.43, 40.01], [2.38, 8.26, 40.01], [2.54, 2.99, 40.02], [-0.07, 5.69, 40.02], [-1.36, 7.06, 39.34], [1.13, 6.7, 38.73], [1.34, 1.99, 38.73], [3.23, 4.18, 38.66], [-0.76, 4.5, 38.66], [-3.95, 4.34, 38.67], [-1.35, 1.62, 38.56], [-0.19, 8.37, 37.59], [-2.52, 5.76, 37.59], [2.58, 5.83, 37.23], [-0.11, 2.85, 37.23], [-1.35, 7.06, 36.26], [1.24, 4.34, 36.14], [1.36, 7.63, 36.14], [-4.07, 6.49, 36.13], [4.2, 4.46, 36.09], [-1.73, 4.22, 36.1], [-1.35, 1.62, 35.5], [2.69, 3.15, 34.8], [-0.22, 5.54, 34.8], [-0.05, 0.27, 34.81], [-2.66, 2.97, 34.81], [-3.95, 4.34, 34.14], [-1.46, 3.98, 33.53], [3.93, 4.71, 33.52], [0.64, 1.46, 33.46], [1.83, 7.22, 33.46], [-1.36, 7.06, 33.46], [1.24, 4.34, 33.35], [-2.74, 5.69, 32.35], [0.02, 8.46, 32.44], [0.02, 3.11, 31.99], [2.48, 5.55, 32.01], [-4.05, 4.39, 31.07], [-1.36, 1.63, 30.77], [-1.28, 4.82, 30.73], [-1.66, 9.04, 31.15], [1.6, 1.75, 30.94], [0.85, 6.96, 30.95], [1.25, 4.39, 30.25], [0.17, 0.39, 29.64], [2.28, 8.41, 29.82], [2.54, 3.03, 29.58], [0.04, 5.74, 29.47], [-1.33, 7.1, 29.01], [1.22, 6.98, 28.41], [1.32, 1.92, 28.43], [3.67, 4.27, 28.6], [-0.59, 4.84, 27.95], [-3.81, 4.42, 28.25], [-0.1, 8.44, 27.39], [-2.45, 5.89, 27.33], [-1.83, 7.68, 26.28]], "largest_force_eV_per_A": 0.01}, "notes_on_the_results": {"warnings": ["Y₃TaO₇'s bare levels, and so the dipole, are those of its partly filled plane, and may be far from a real surface's. So may the line-up, where the crystals hardly bond."]}, "run_times": ["structure search with the learned potential PET-MAD and D3 (184 atoms): 446 s on 16 vCPUs (Intel Xeon).", "r²SCAN+rVV10 potentials and edges of a bulk crystal in our DFT code, 2 runs (16 to 22 atoms): 10 to 15 s each on 16 vCPUs (AMD EPYC).", "HSE06 band edges of a bulk crystal in our DFT code (16 atoms): 16 s on 16 vCPUs (AMD EPYC).", "HSE06 band edges of a bulk crystal in our DFT code (22 atoms): 13 s on 60 vCPUs (AMD EPYC).", "r²SCAN+rVV10 relaxation of a slab in our DFT code, 5 runs (88 to 184 atoms): 48 to 438 s each on 16 vCPUs (Intel Xeon).", "r²SCAN+rVV10 single point of a slab in our DFT code, 5 runs (88 to 184 atoms): 67 to 465 s each on 16 vCPUs (Intel Xeon)."]}